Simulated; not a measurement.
{"title": "Diffusion of I through NbAl₃, as an interstitial", "series": ["I in intermetallic compounds, between the sites", "Light impurities in NbAl₃, between the sites"], "method": "Plane-wave PAW DFT in VASP 6.6.1, in a neutral periodic cell of the ideal crystal, of fixed size, with no spin–orbit coupling. The supercells have no spin, though PBEsol tested the guest's main structures for a moment. The learned potentials PET-OMat-S 1.0 and PET-MAD-S 1.6 proposed structures and shaped the optimiser's steps, and give none of the values. r²SCAN relaxed them with quicker settings: a coarse 2×2×2 k-mesh, a smearing of 0.2 eV, a cutoff of 400 eV, and softer PAW datasets, some with fewer semicore shells. Those also gave the guest's force constants, by central differences with the host held still. Its final energies are single points at 500 eV, with the recommended or harder datasets, on a 5×5×4 mesh in the coarse mesh's density (Harris's energy), extrapolated from a smearing of 0.1 eV to none. For those each structure was given any symmetry that it had within 0.1 Å, and stretched to those datasets' lattice, which was relaxed at 800 eV. r²SCAN+rVV10, PBEsol and RPBE gave single points at those structures on the coarse mesh, stretched to each one's own lattice (for r²SCAN+rVV10 only to first order, by the pressure), and take r²SCAN's correction for the mesh and its force constants. Each relaxed its own gases and elements.", "search": "Between them the potentials found 23 forms and tried 99 paths. r²SCAN's runs on those that could matter numbered 38 for single points, 6 for relaxations and 11 for searches for saddles. Each new saddle that converged was followed down to its ends. Twenty random cases were searched again, harder and from another seed but with the same potentials. They gave no path that was over 0.02 eV (1%) lower. The guest may push out a host atom that stays near, but the crystal has no other defect. In a real film, grain boundaries are often much faster than the lattice.", "definitions": "A migration barrier is the highest saddle of the lowest path found on which the guest can travel without end in those directions, over its lowest form. Directions are on the conventional cell's three axes. The diffusivity is a lone interstitial's, from harmonic transition-state theory for each hop found, summed over the crystal's network of them. It counts only the guest's own vibrations, and leaves out the host's, tunnelling, recrossing, expansion, melting and changes of phase. The theory fails where a barrier is under a few kT, and an error of 0.1 eV is 0.75 decades at 400 °C. The activation energy and D₀ are those of the tangent to ln D against 1/kT. The permeability is the interstitials' steady flux times a film's thickness, with 1 bar of each named gas on one side and no guest on the other. It assumes a dilute solution, surfaces in equilibrium with the gases, and that no compound of the guest forms, so under a reactive gas it's only a coefficient, to be scaled down to the guest's real activity. A relaxation volume is the defect's swelling of the crystal at a fixed shape: the rise in the cell's pressure times its volume, over the bulk modulus for an even scaling of the perfect crystal. A free crystal's can differ much where the crystal is anisotropic or its atoms shift under pressure, and a small one even in sign. The strain energy is roughly what the even swelling would release, and hasn't been taken off.", "known_errors": "We found no sound measurement for this sort of guest and host, so these values are unchecked. In tests, a still finer mesh moved barriers by up to 0.04 eV (3%) in eight cases, harder datasets at 600 eV by up to 0.01 eV (1%) in six, and a self-consistent density by as much in five. The fine mesh's own correction can be 0.2 eV (about 10%), so the path that the coarse one chose may not be quite the lowest. The cell's size wasn't tested. Relaxation volumes come from the coarse mesh, and were up to 12% off for five interstitials, and probably about 20% for copper's vacancy, though one doubtful test gave 50%. A hop that seemed to lie well under the highest had only one single point, which can miss its top.", "doubts": ["Some of these results are doubtful; see the notes after them."], "host": {"name": "NbAl₃", "structure": "TiAl₃ type", "space_group": "I4/mmm (139)", "r²SCAN lattice constants, Å": [3.831, 3.831, 8.57], "r²SCAN bulk modulus, under a uniform stretch with no relaxation, GPa": 137, "supercell": "108 sites, about 12 Å or more from their images", "formation energy, eV per atom": {"r²SCAN": -0.48, "r²SCAN+rVV10": -0.48, "PBEsol": -0.42, "RPBE": -0.42}, "r²SCAN mean Bader charges, e": {"Nb": -0.7, "Al": 0.23}}, "traps": "In r²SCAN, the Al vacancy binds this guest by 6.51 eV. In r²SCAN, the Nb vacancy binds this guest by 4.96 eV. With vacancies in equilibrium, r²SCAN has at most about 10^-30 of the guests as interstitials at 400 °C. So a measured diffusivity would be that much lower, unless the guest moves faster with vacancies, which wasn't calculated. Such traps lower the effective diffusivity, but not the steady permeation by interstitials.", "values": {"migration barrier within the (0 0 1) plane, eV": {"static": {"r²SCAN": 2.01, "r²SCAN+rVV10": 2.04, "PBEsol": 1.84, "RPBE": 1.67}, "with zero-point energies": {"r²SCAN": 2.0, "r²SCAN+rVV10": 2.04, "PBEsol": 1.83, "RPBE": 1.66}}, "migration barrier in all three dimensions, eV": {"static": {"r²SCAN": 2.54, "r²SCAN+rVV10": 2.57, "PBEsol": 2.35, "RPBE": 2.25}, "with zero-point energies": {"r²SCAN": 2.54, "r²SCAN+rVV10": 2.56, "PBEsol": 2.34, "RPBE": 2.24}}, "agreement": "r²SCAN, r²SCAN+rVV10, PBEsol and RPBE put the lowest static barrier from 1.67 to 2.04 eV, a spread of 18% of r²SCAN's value.", "diffusivity in the fastest direction": {"direction, in r²SCAN at 400 °C": "within the (0 0 1) plane", "log₁₀ D, with D in m²/s": {"100 °C": {"r²SCAN": -33.7, "r²SCAN+rVV10": -34.1, "PBEsol": -31.3, "RPBE": -29.1}, "400 °C": {"r²SCAN": -21.5, "r²SCAN+rVV10": -21.8, "PBEsol": -20.3, "RPBE": -19.0}, "800 °C": {"r²SCAN": -15.9, "r²SCAN+rVV10": -16.0, "PBEsol": -15.1, "RPBE": -14.4}}, "activation energy at 400 °C, eV": {"r²SCAN": 2.02, "r²SCAN+rVV10": 2.06, "PBEsol": 1.84, "RPBE": 1.67}, "log₁₀ D₀ at 400 °C, with D₀ in m²/s": {"r²SCAN": -6.4, "r²SCAN+rVV10": -6.4, "PBEsol": -6.5, "RPBE": -6.5}}, "diffusivity in the slowest direction": {"direction, in r²SCAN at 400 °C": "along [0 0 1]", "log₁₀ D, with D in m²/s": {"100 °C": {"r²SCAN": -41.4, "r²SCAN+rVV10": -41.7, "PBEsol": -38.7, "RPBE": -37.4}, "400 °C": {"r²SCAN": -26.1, "r²SCAN+rVV10": -26.3, "PBEsol": -24.6, "RPBE": -23.9}, "800 °C": {"r²SCAN": -19.0, "r²SCAN+rVV10": -19.1, "PBEsol": -18.1, "RPBE": -17.6}}, "activation energy at 400 °C, eV": {"r²SCAN": 2.54, "r²SCAN+rVV10": 2.56, "PBEsol": 2.34, "RPBE": 2.26}, "log₁₀ D₀ at 400 °C, with D₀ in m²/s": {"r²SCAN": -7.1, "r²SCAN+rVV10": -7.1, "PBEsol": -7.1, "RPBE": -7.0}}, "log₁₀ of the permeability in the fastest direction, in atoms m⁻¹ s⁻¹": {"under I₂": {"100 °C": {"r²SCAN": -127.1, "r²SCAN+rVV10": -124.3, "PBEsol": -112.2, "RPBE": -117.8}, "400 °C": {"r²SCAN": -62.6, "r²SCAN+rVV10": -61.0, "PBEsol": -54.4, "RPBE": -57.5}, "800 °C": {"r²SCAN": -32.6, "r²SCAN+rVV10": -31.6, "PBEsol": -27.5, "RPBE": -29.5}}, "under HI and H₂": {"100 °C": {"r²SCAN": -128.8, "r²SCAN+rVV10": -125.8, "PBEsol": -114.0, "RPBE": -119.0}, "400 °C": {"r²SCAN": -63.7, "r²SCAN+rVV10": -62.1, "PBEsol": -55.6, "RPBE": -58.4}, "800 °C": {"r²SCAN": -33.5, "r²SCAN+rVV10": -32.5, "PBEsol": -28.4, "RPBE": -30.2}}}}, "the lowest form, in r²SCAN": {"form": "The guest is on a site of Al, 0.01 Å from its centre. Site with no atom of its own within 0.7 Å: Al (3.8 Å from the guest). An atom of Al (4.0 Å from the guest) lies off the sites, or shares one. An atom of Al (4.0 Å from the guest) lies off the sites, or shares one.", "guest's nearest atoms' distances, Å": {"Nb": [2.8, 2.8, 2.82, 2.82], "Al": [2.93, 2.93, 2.98, 2.98, 2.98, 2.98, 2.98, 2.98]}, "guest's Bader charge, e": -1.08, "guest's Bader volume, Å³": 24.6, "quanta of the guest's vibrations, meV": [15, 16, 20], "relaxation volume, Å³": 33.2, "strain energy of the fixed cell, eV": 0.28, "atoms around the guest (x y z from it, Å)": "Nb -2.00 1.96 0.00; Nb -2.00 -1.96 0.00; Nb 2.11 1.87 0.00; Nb 2.11 -1.87 0.00; Al 1.78 0.00 2.33; Al 1.78 0.00 -2.33; Al -0.02 1.99 2.21; Al -0.02 -1.99 2.21; Al -0.02 -1.99 -2.21; Al -0.02 1.99 -2.21; Al -2.00 0.00 2.22; Al -2.00 0.00 -2.22"}, "the highest saddle for travel within the (0 0 1) plane, in r²SCAN": {"on a hop in which": "an atom of Al moves 2.05 Å, an atom of Al moves 2.05 Å, an atom of Al moves 1.22 Å and an atom of Al moves 1.22 Å", "form": "The guest is on a site of Al, 0.48 Å from its centre. Site with no atom of its own within 0.7 Å: Al (4.8 Å from the guest). An atom of Al (4.6 Å from the guest) lies off the sites, or shares one. An atom of Al (4.6 Å from the guest) lies off the sites, or shares one.", "guest's nearest atoms' distances, Å": {"Nb": [2.72, 2.72, 3.3, 3.3], "Al": [2.75, 2.75, 2.93, 2.93, 2.93, 2.93, 2.94, 2.94]}, "guest's Bader charge, e": -1.15, "guest's Bader volume, Å³": 25.2, "quanta of the guest's vibrations, meV": [15, 17, 22], "relaxation volume, Å³": 40.6, "strain energy of the fixed cell, eV": 0.41, "atoms around the guest (x y z from it, Å)": "Nb 0.00 2.11 1.72; Nb 0.00 -2.11 1.72; Al -1.93 0.00 1.95; Al 1.93 0.00 1.95; Al -2.04 -2.06 -0.44; Al -2.04 2.06 -0.44; Al 2.04 -2.06 -0.44; Al 2.04 2.06 -0.44; Al 0.00 2.04 -2.12; Al 0.00 -2.04 -2.12; Nb 1.88 0.00 -2.71; Nb -1.88 0.00 -2.71"}, "the highest saddle for travel in all three dimensions, in r²SCAN": {"on a hop in which": "an atom of Al moves 2.09 Å, the guest moves 1.99 Å, an atom of Al moves 1.45 Å and an atom of Al moves 1.15 Å", "form": "The guest lies 1.06 Å from the nearest site, which is one of Al. Site with no atom of its own within 0.7 Å: Al (1.1 Å from the guest). An atom of Al (2.5 Å from the guest) lies off the sites, or shares one.", "guest's nearest atoms' distances, Å": {"Al": [2.48, 2.58, 2.58, 2.58, 2.58], "Nb": [2.95, 2.95, 2.95, 2.95, 3.22]}, "guest's Bader charge, e": -1.78, "guest's Bader volume, Å³": 26.6, "quanta of the guest's vibrations across the path, meV": [17, 17], "relaxation volume, Å³": 37.7, "strain energy of the fixed cell, eV": 0.36, "atoms around the guest (x y z from it, Å)": "Al 0.00 0.00 -2.48; Al 0.00 2.26 1.24; Al 0.00 -2.26 1.24; Al -2.26 0.00 1.24; Al 2.26 0.00 1.24; Nb 1.93 1.93 -1.11; Nb 1.93 -1.93 -1.11; Nb -1.93 1.93 -1.11; Nb -1.93 -1.93 -1.11; Nb 0.00 0.00 3.22"}, "path": {"about": "These hops can be repeated without end, with any steps between forms that differ by under 0.35 Å, which are taken to have no barrier and aren't listed. Energies here are r²SCAN's with the quicker settings, which can be 0.1 eV or more off, over form A, which is the lowest. A form with no energy wasn't fully relaxed in DFT, and its shape may be a learned potential's. A is in none of these hops, so the barrier includes their forms' height over it, and reaching them from A may cost more.", "forms": {"A": {"energy, eV": 0.0, "form": "The guest is on a site of Al, 0.01 Å from its centre. Site with no atom of its own within 0.7 Å: Al (3.8 Å from the guest). An atom of Al (4.0 Å from the guest) lies off the sites, or shares one. An atom of Al (4.0 Å from the guest) lies off the sites, or shares one.", "guest's nearest atoms' distances, Å": {"Nb": [2.8, 2.8, 2.82, 2.82], "Al": [2.93, 2.93, 2.98, 2.98, 2.98, 2.98, 2.98, 2.98]}}, "B": {"energy, eV": null, "form": "The guest is on a site of Al, 0.28 Å from its centre. Site with no atom of its own within 0.7 Å: Al (3.1 Å from the guest). An atom of Al (2.6 Å from the guest) lies off the sites, or shares one. An atom of Al (4.0 Å from the guest) lies off the sites, or shares one.", "guest's nearest atoms' distances, Å": {"Al": [2.6, 2.76, 2.76, 3.01, 3.01, 3.01, 3.15, 3.15], "Nb": [2.71, 2.93, 2.94, 2.94]}}, "C": {"energy, eV": null, "form": "The guest is on a site of Al, 0.51 Å from its centre. Site with no atom of its own within 0.7 Å: Al (3.4 Å from the guest). An atom of Al (2.6 Å from the guest) lies off the sites, or shares one. An atom of Al (4.3 Å from the guest) lies off the sites, or shares one.", "guest's nearest atoms' distances, Å": {"Al": [2.63, 2.77, 2.78, 2.78, 2.78, 3.15, 3.16, 3.2], "Nb": [2.65, 2.8, 3.26, 3.27]}}, "D": {"energy, eV": 0.64, "form": "The guest is on a site of Al, 0.5 Å from its centre. Site with no atom of its own within 0.7 Å: Al (3.1 Å from the guest). An atom of Al (2.6 Å from the guest) lies off the sites, or shares one. An atom of Al (3.9 Å from the guest) lies off the sites, or shares one.", "guest's nearest atoms' distances, Å": {"Al": [2.57, 2.67, 2.67, 2.79, 3.15, 3.15, 3.31, 3.31], "Nb": [2.73, 2.85, 2.85]}}}, "hops": [{"from": "B", "to": "C", "top, eV": null, "note": "No saddle was shown to join these forms. The path is a learned potential's or a straight one, which DFT checked only by single points."}, {"from": "C", "to": "C", "in which": "an atom of Al moves 2.05 Å, an atom of Al moves 2.05 Å, an atom of Al moves 1.22 Å and an atom of Al moves 1.22 Å", "top, eV": 1.92}, {"from": "C", "to": "B", "top, eV": null, "note": "No saddle was shown to join these forms. The path is a learned potential's or a straight one, which DFT checked only by single points."}, {"from": "D", "to": "D", "in which": "the guest moves 2.03 Å, an atom of Al moves 1.99 Å, an atom of Al moves 1.99 Å, an atom of Al moves 1.04 Å and an atom of Al moves 1.04 Å", "top, eV": 1.62}]}, "notes_on_the_results": {"doubts": ["In the lowest interstitial at least one of the host's atoms has left its own site, which may take a high barrier. The values assume that such an atom stays near, though it may go off altogether and leave the guest with a vacancy.", "The fixed cell holds 0.28 eV of strain with the lowest interstitial, and in a larger one its energy would probably be lower by half of that or more.", "The fixed cell holds 0.41 eV of strain with the highest saddle, and in a larger one its energy would probably be lower by half of that or more.", "The fixed cell holds 0.36 eV of strain with the highest saddle of a further direction, and in a larger one its energy would probably be lower by half of that or more.", "At a limiting saddle it's mostly the host's atoms that move, so its prefactor assumes a quantum of 20 meV for them."]}, "run_times": ["a perfect crystal, relaxed in r²SCAN in VASP, 4 runs (1 to 4 atoms): 50 to 892 s each on 32 vCPUs (AMD EPYC).", "a perfect crystal, relaxed in PBEsol in VASP, 3 runs (1 to 4 atoms): 27 to 309 s each on 32 vCPUs (AMD EPYC).", "a perfect crystal, relaxed in RPBE in VASP, 3 runs (1 to 4 atoms): 27 to 471 s each on 32 vCPUs (AMD EPYC, Intel Xeon).", "a perfect crystal, relaxed in r²SCAN+rVV10 in VASP, 3 runs (1 to 4 atoms): 52 to 593 s each on 32 vCPUs (AMD EPYC).", "a reference gas, relaxed in r²SCAN in VASP, with its vibrations, 3 runs (2 atoms): 191 to 381 s each on 16 vCPUs (AMD EPYC, Intel Xeon).", "a reference gas, relaxed in PBEsol in VASP, with its vibrations, 3 runs (2 atoms): 65 to 195 s each on 16 vCPUs (AMD EPYC).", "a reference gas, relaxed in RPBE in VASP, with its vibrations, 3 runs (2 atoms): 65 to 102 s each on 16 vCPUs (AMD EPYC).", "a reference gas, relaxed in r²SCAN+rVV10 in VASP, with its vibrations, 3 runs (2 atoms): 435 to 550 s each on 16 vCPUs (AMD EPYC, Intel Xeon).", "single points in r²SCAN and r²SCAN+rVV10 in VASP, with Bader charges by critic2, and r²SCAN's levels on the fine mesh, 7 runs (108 to 109 atoms): 2,622 to 7,509 s each on 32 vCPUs (AMD EPYC, Intel Xeon).", "a PBEsol single point in VASP, on the coarse mesh, 7 runs (108 to 109 atoms): 289 to 763 s each on 16 vCPUs (AMD EPYC, Intel Xeon).", "a RPBE single point in VASP, on the coarse mesh, 7 runs (108 to 109 atoms): 506 to 1,176 s each on 16 vCPUs (AMD EPYC, Intel Xeon).", "a search for forms and paths with the learned potential PET-OMat-S 1.0, which only proposes structures (109 atoms): 518 s on 8 vCPUs (AMD EPYC).", "a search for forms and paths with the learned potential PET-MAD-S 1.6, which only proposes structures (109 atoms): 751 s on 8 vCPUs (AMD EPYC).", "the choice of the next runs, with any further paths from the learned potential PET-OMat-S 1.0, 13 runs: 2 to 349 s each on 4 vCPUs (AMD EPYC, Intel Xeon).", "a r²SCAN single point in VASP, to screen a proposed structure, 38 runs (109 atoms): 482 to 1,978 s each on 16 vCPUs (AMD EPYC, Intel Xeon).", "a r²SCAN relaxation in VASP, with the guest's force constants, 6 runs (109 atoms): 1,248 to 2,306 s each on 32 vCPUs (AMD EPYC, Intel Xeon).", "a r²SCAN search for a saddle in VASP, with the guest's force constants and a descent to its ends, 8 runs (109 atoms): 2,251 to 8,212 s each on 32 vCPUs (AMD EPYC, Intel Xeon).", "a r²SCAN search for a saddle in VASP, from an elastic band, with the guest's force constants and a descent to its ends, 3 runs (109 atoms): 10,319 to 20,043 s each on 32 vCPUs (AMD EPYC, Intel Xeon).", "PBEsol single points in VASP, with and without spin, 2 runs (109 atoms): 865 to 932 s each on 16 vCPUs (AMD EPYC, Intel Xeon)."]}